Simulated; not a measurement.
{"reaction": "CuCl + Zn(C2H5)2 → Cu(C2H5) + Zn(C2H5)Cl", "what": "Exchange of ligands in the gas: Cl on Cu changes places with C2H5 on the Zn of Zn(C2H5)2.", "about": "One reaction of two uncharged molecules in the gas. The first is a precursor for atomic layer or chemical vapour deposition, a fragment of one or the product of its earlier exchanges, and the other a co-reactant, etchant, by-product or radical that it may meet. Such reactions run where doses overlap, and are only analogues of those on a surface. The reaction was listed by rule, so the same pair may react faster in another way, and its molecules may never have been made. Each is taken as a monomer, though some, such as BH3 and many of Al's, dimerise. Formulas show which atoms are joined, and no multiple bonds.", "method": {"program": "PySCF 2.15.1, in Gaussian basis sets with density fitting. Elements beyond Kr have scalar-relativistic core potentials, and lighter ones no relativity.", "search": "The learned potential OrbMol-v2 searched each molecule's shapes, conformers and spins. It sought the path from random guesses with the bonds half made, and by drawing the free molecules together, and followed each saddle down on both sides. Isomers of one complex are taken to interconvert freely.", "structures": "The lowest few forms of each molecule and the lowest path's saddles were relaxed in ωB97X-D3(BJ), in def2-TZVP with def2-SVP on C and H. So were that path's intermediates, and the reactants' complex and the deepest one where the potential binds them by over 34 kJ/mol, in one whole spin. That functional also gave the harmonic vibrations (by finite differences), the dipoles, the Mayer bond orders and the Hirshfeld charges, whose free atoms are spherical, spin-restricted Hartree–Fock ones.", "energies": "Single points on those structures in def2-TZVPD, with no counterpoise correction. ωB97M-V is the main method, and each molecule has the spin that is lowest in it. Open shells are unrestricted, and so is a singlet saddle, pair's complex or molecule with a partly filled d shell, where ωB97X-D3(BJ) finds that lower. Those states were tested for stability only in that functional, from which the others start. The d⁰ molecules of Cr, Ru and Os were tested too, unless a doubt says otherwise, but are taken as open shells only where all four functionals prefer that by 8 kJ/mol or more, since exact exchange favours it. Other singlet molecules are restricted and untested. r²SCAN has no exact exchange, and usually puts barriers too low. Spin–orbit coupling is left out, but for the levels of free O, OH and halogen atoms, which are from separate first-order PBE0 runs in our DFT code.", "CCSD(T)": "On restricted Hartree–Fock orbitals with a frozen core, in def2-TZVPP, plus MP2's change on going to def2-QZVPP. It isn't extrapolated to a complete basis. Transition metals' outer s and p shells, and the d shells of Ga to Br and In to I, are correlated in these valence bases with no counterpoise correction, which overbinds their saddles and complexes (by up to 26 kJ/mol, or 39%, in a few tests in MP2).", "thermal_terms": "Ideal gases at 1 bar, of rigid rotors with unscaled harmonic vibrations, each in one conformer. The entropy of modes under about 100 cm⁻¹ is damped by Grimme's formula. All the methods share these terms.", "rates": "Transition-state theory from the free reactants over each saddle, with Eckart's tunnelling. That is in series with their meeting, as hard spheres 5 Å across, and with the products' parting, by detailed balance with such a meeting (or for a single product, with its falling apart at kT/h). They're forward rates, in the limit of high pressure, with any complex in a steady state. An error of 10 kJ/mol changes one eightfold at 300 °C. The shared entropies' error can be tenfold too, and isn't in the spread."}, "known_errors": ["Against measurements on small molecules, ωB97M-V missed three of our five marks. Its reaction enthalpies are off by 7 kJ/mol on average (8%) in 27 cases with no transition metal, which passed, and by 20 (24%) in 14 with one, which missed. Its 16 rates of abstraction are off threefold on average, which passed. Its 12 other rates are off twentyfold, and their changes between like cases by 106%, which missed. The worst are its only two of transition metals: Ti(NMe2)4 with NH3 is ten million times too slow, for no known reason, and Fe(CO)4 with H2, which changes spin, 20,000 times too fast. Its 20 activation energies are off by 7 kJ/mol (42%), which missed. In that order CCSD(T), which lacks that Ti case, is off by 6%, 16%, elevenfold, eightfold and 21%. Four more cases have no calculated rate. Nearly all the rates are of silanes and germanes, and none is of Mo, W, Ru, Rh or Ir, nor of an exchange between centres, a silylation, an addition to an oxo or a transfer of O.", "In 47 random cases with a rate, most of them small, a separate search from other random starts gave one over ten times higher in 1 (2%), by 300,000 times, and over ten times lower in 2.", "DFT refines only the potential's lowest saddle for a stage, unless that fails. "], "molecules": {"CuCl": {"spin": "singlet", "reacting_bonds": ["Cu–Cl 2.08 Å, order 0.94"], "charges_e": ["Cu +0.42"], "dipole_D": 5.57, "symmetry_number": 1}, "Zn(C2H5)2": {"spin": "singlet", "reacting_bonds": ["Zn–C 1.96 Å, order 0.97"], "charges_e": ["Zn +0.48"], "dipole_D": 0.13, "symmetry_number": 2}, "Cu(C2H5)": {"spin": "singlet", "reacting_bonds": ["Cu–C 1.92 Å, order 1.09"], "charges_e": ["Cu +0.26"], "dipole_D": 2.28, "symmetry_number": 1}, "Zn(C2H5)Cl": {"spin": "singlet", "reacting_bonds": ["Zn–Cl 2.11 Å, order 1.02"], "charges_e": ["Zn +0.50"], "dipole_D": 2.61, "symmetry_number": 1}}, "reaction_enthalpy_at_298_K_kJ_mol": {"ωB97M-V": -15.1, "PW6B95-D3(BJ)": -24.8, "PBE0-D3(BJ)": -23.8, "r²SCAN-D4": -38.6, "CCSD(T)": -20.3, "range": "23.5 kJ/mol, 96% of their mean size", "signs": "agree"}, "of_which_zero_point_kJ_mol": 0.9, "reaction_entropy_at_298_K_J_mol_K": 7.0, "ωB97M-V_reaction_free_energy_at_1_bar_kJ_mol": {"100 °C": -18.0, "200 °C": -19.2, "300 °C": -20.5, "400 °C": -21.7}, "paths": [{"whole_spin": "singlet", "tries": 80, "path": "The lowest found. A lower one may exist.", "stages": [{"no_barrier": "On the potential the free reactants can fall together into the products' complex with no barrier. ωB97X-D3(BJ) single points at 24 places on that approach, from +2 to -145 kJ/mol over those molecules in their lowest spins, show none over 4 kJ/mol, though one between two of them wouldn't show, and that functional and basis tend to bind more than ωB97M-V does."}], "lowest_complexes_found": [{"what": "the reactants' complex", "enthalpy_over_the_free_reactants_at_298_K_kJ_mol": {"ωB97M-V": -126.0, "PW6B95-D3(BJ)": -131.2, "PBE0-D3(BJ)": -136.9, "r²SCAN-D4": -168.5, "range": "42.5 kJ/mol, 30% of their mean size", "signs": "agree"}, "entropy_at_298_K_J_mol_K": -143.6, "parting": ["Cu–Cl 2.09 Å, order 0.94", "Zn–C 2.09 Å, order 0.61"], "forming": ["Cu–C 2.04 Å, order 0.48", "Zn–Cl 3.90 Å, order 0.06"], "other_bonds_between_the_two": ["Cu–Zn 2.38 Å, order 0.33", "Cu–H 2.00 Å, order 0.12"], "charge_on_the_first_reactants_atoms_e": -0.16}]}], "rates": {"no_saddle": "The methods enter only by the reaction's free energy, so their agreement says nothing of the rate's error.", "°C": [100, 200, 300, 400], "log10_rate_constant_cm3_per_molecule_and_s": {"hard spheres": [-9.5, -9.5, -9.4, -9.4]}, "ωB97M-V_log10_chance_per_collision": [0.0, 0.0, 0.0, 0.0], "ωB97M-V_limited_at_300_°C_by": "the reactants' meeting, so this is only a ceiling, and the need to line up can make the real rate far lower"}, "run_times": ["search over shapes, conformers and spins, with the learned potential OrbMol-v2, 4 runs (2 to 15 atoms): 8 to 30 s each on 4 vCPUs (AMD EPYC).", "ωB97X-D3(BJ) relaxations and vibrations, and single points in four functionals, in PySCF, 2 runs (2 to 8 atoms): 22 to 208 s each on 16 vCPUs (AMD EPYC).", "ωB97X-D3(BJ) relaxations and vibrations, and single points in four functionals, in PySCF (15 atoms): 303 s on 8 vCPUs (AMD EPYC).", "ωB97X-D3(BJ) relaxations and vibrations, and single points in four functionals, in PySCF (9 atoms): 205 s on 4 vCPUs (AMD EPYC).", "search for a reaction's path, with the learned potential OrbMol-v2 (17 atoms): 428 s on 16 vCPUs (AMD EPYC).", "ωB97X-D3(BJ) single points along a path, in PySCF (17 atoms): 939 s on 8 vCPUs (AMD EPYC).", "ωB97X-D3(BJ) relaxation of a complex, its vibrations, and single points in four functionals, in PySCF, 2 runs (17 atoms): 1,151 to 1,620 s each on 8 vCPUs (AMD EPYC, Intel Xeon).", "CCSD(T) in a triple-zeta basis, and MP2 in that and a quadruple-zeta one, in PySCF (2 atoms): 59 s on 4 vCPUs (AMD EPYC).", "CCSD(T) in a triple-zeta basis, and MP2 in that and a quadruple-zeta one, in PySCF (15 atoms): 1,568 s on 16 vCPUs (AMD EPYC).", "CCSD(T) in a triple-zeta basis, and MP2 in that and a quadruple-zeta one, in PySCF, 2 runs (8 to 9 atoms): 275 to 350 s each on 8 vCPUs (AMD EPYC, Intel Xeon)."]}